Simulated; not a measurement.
{"material": "amorphous Si₇₉Sc₂₁ oxynitride with 19% N", "family": "silicate, aluminate and oxynitride glasses", "design": {"Al": 0, "Mg": 0, "Sr": 0, "La": 0, "Y": 0, "Sc": 21, "Ta": 0, "Ti": 0, "nitrogen": 19}, "nominal_atomic_percent": {"Si": 28.93, "Sc": 7.69, "O": 51.34, "N": 12.04}, "method": "One small cell of this glass, which a learned potential quenched from the melt. r²SCAN in the DFT code relaxed the atoms without spin, in a cell whose volume the potential had set, and HSE06 was run on the result. A gap lies between a cell's highest filled and lowest empty levels at Γ, so tail and defect states count. The formation energy is from the elements' crystals and O₂ and N₂ molecules, with no correction. The quench is many orders of magnitude faster than any real melt's, and the glass has no hydrogen or pores, so a deposited film may be denser or lighter. This composition may crystallise, unmix or lose nitrogen when it is really melted.", "check_against_measurements": "None of these values has been checked against measurements.", "atoms_in_the_cell": {"N": 10, "O": 42, "Sc": 6, "Si": 24}, "shows_crystalline_order": false, "formation_energy_ev_per_atom": -2.601, "r2scan_gap_ev": 3.051, "hse06_gap_ev": 4.304, "relaxation": {"converged": true, "steps": 10, "energy_change_ev": -0.198, "largest_force_left_ev_per_angstrom": 0.068}, "structure_from_the_learned_potential": {"cubic_cell_side_angstrom": 10.328, "positions_angstrom": {"N": [[0.834, 5.779, 5.636], [2.924, 9.452, 10.259], [1.833, 1.439, 1.202], [9.988, 5.289, 0.568], [8.231, 5.409, 3.057], [9.735, 10.225, 2.095], [1.072, 1.138, 8.068], [5.933, 3.422, 9.328], [0.393, 8.289, 4.18], [4.052, 7.391, 1.588]], "O": [[5.759, 5.833, 0.403], [4.26, 0.328, 2.106], [4.392, 9.345, 7.734], [8.687, 1.653, 7.476], [8.762, 6.449, 6.905], [1.633, 8.465, 2.016], [6.642, 4.716, 7.002], [8.675, 9.609, 5.387], [6.265, 8.644, 0.096], [7.474, 2.749, 4.1], [10.185, 3.672, 3.785], [7.769, 3.926, 0.707], [6.782, 7.488, 2.091], [5.382, 2.592, 6.826], [7.333, 7.518, 4.54], [4.972, 2.895, 1.473], [9.364, 7.687, 1.848], [6.063, 9.363, 5.786], [4.115, 1.402, 9.939], [2.828, 6.653, 4.056], [0.613, 5.962, 8.32], [4.063, 4.827, 7.771], [0.311, 8.239, 6.786], [8.86, 4.164, 5.626], [9.712, 3.197, 9.198], [1.839, 6.953, 10.279], [9.814, 2.607, 1.45], [3.185, 4.826, 2.327], [0.963, 3.008, 6.096], [7.649, 5.645, 9.085], [6.984, 9.976, 3.321], [5.376, 5.907, 3.513], [4.901, 1.607, 4.517], [0.602, 5.977, 2.917], [3.037, 1.473, 6.408], [3.635, 3.866, 5.262], [2.01, 4.33, 9.999], [6.405, 7.42, 7.538], [6.655, 1.102, 0.755], [4.291, 7.277, 6.116], [9.693, 0.737, 10.006], [0.759, 0.316, 5.519]], "Sc": [[5.796, 1.403, 2.848], [2.894, 3.368, 1.115], [3.304, 5.622, 6.091], [7.532, 2.63, 6.251], [7.623, 9.582, 1.356], [3.055, 0.164, 8.503]], "Si": [[1.181, 6.766, 4.179], [7.348, 6.14, 7.583], [1.061, 5.608, 9.874], [3.878, 6.166, 2.821], [5.361, 3.938, 7.811], [2.645, 8.06, 0.806], [5.241, 8.358, 6.811], [7.248, 9.151, 4.723], [0.13, 1.112, 1.15], [10.259, 9.236, 5.515], [1.38, 1.479, 6.482], [8.553, 3.936, 3.893], [0.13, 8.792, 2.514], [9.877, 1.636, 8.635], [6.756, 4.741, 10.103], [5.637, 7.409, 0.891], [6.901, 6.494, 3.367], [3.198, 0.458, 0.926], [9.575, 6.062, 2.038], [4.165, 2.415, 5.643], [0.024, 6.636, 6.997], [0.191, 4.162, 5.32], [5.546, 2.143, 0.136], [9.358, 3.708, 0.367]]}}, "structure_relaxed_by_dft": {"cubic_cell_side_angstrom": 10.328, "positions_angstrom": {"N": [[0.862, 5.805, 5.654], [2.887, 9.451, 10.242], [1.78, 1.465, 1.173], [10.017, 5.262, 0.591], [8.278, 5.388, 3.053], [9.719, 10.214, 2.078], [1.088, 1.156, 8.1], [5.897, 3.441, 9.357], [0.399, 8.294, 4.178], [4.072, 7.412, 1.603]], "O": [[5.719, 5.868, 0.344], [4.154, 0.307, 2.122], [4.419, 9.341, 7.71], [8.71, 1.688, 7.445], [8.769, 6.452, 6.897], [1.661, 8.515, 2.034], [6.632, 4.706, 7.013], [8.659, 9.597, 5.348], [6.234, 8.69, 0.081], [7.544, 2.764, 4.124], [10.258, 3.699, 3.804], [7.74, 3.966, 0.739], [6.824, 7.443, 2.028], [5.362, 2.578, 6.882], [7.361, 7.484, 4.489], [4.939, 2.872, 1.508], [9.421, 7.666, 1.841], [6.06, 9.306, 5.735], [4.068, 1.428, 9.963], [2.856, 6.656, 4.067], [0.624, 6.003, 8.337], [4.052, 4.832, 7.776], [0.292, 8.27, 6.788], [8.908, 4.159, 5.651], [9.687, 3.198, 9.218], [1.846, 6.931, 0.019], [9.726, 2.591, 1.469], [3.189, 4.844, 2.3], [0.993, 3.027, 6.121], [7.668, 5.63, 9.092], [6.96, 9.929, 3.267], [5.4, 5.884, 3.489], [5.009, 1.596, 4.595], [0.658, 5.977, 2.928], [3.028, 1.429, 6.37], [3.641, 3.829, 5.26], [2.018, 4.312, 9.944], [6.415, 7.408, 7.547], [6.621, 1.117, 0.751], [4.283, 7.236, 6.149], [9.633, 0.745, 10.001], [0.719, 0.342, 5.537]], "Sc": [[5.665, 1.317, 2.829], [2.862, 3.379, 1.099], [3.306, 5.589, 6.109], [7.54, 2.656, 6.251], [7.607, 9.675, 1.273], [3.088, 0.139, 8.5]], "Si": [[1.218, 6.791, 4.182], [7.359, 6.127, 7.592], [1.078, 5.6, 9.887], [3.892, 6.165, 2.813], [5.339, 3.936, 7.828], [2.655, 8.069, 0.826], [5.256, 8.332, 6.795], [7.25, 9.112, 4.669], [0.093, 1.115, 1.148], [10.245, 9.254, 5.495], [1.377, 1.483, 6.507], [8.619, 3.933, 3.91], [0.142, 8.803, 2.503], [9.88, 1.64, 8.641], [6.737, 4.765, 10.105], [5.642, 7.436, 0.872], [6.92, 6.473, 3.312], [3.122, 0.465, 0.915], [9.627, 6.058, 2.054], [4.178, 2.383, 5.668], [0.033, 6.67, 7.006], [0.231, 4.173, 5.345], [5.499, 2.157, 0.157], [9.321, 3.709, 0.38]]}}, "run_times": ["a learned potential's quench at 7 K/ps in LAMMPS, 4 melts to a run, 4 runs (396 to 401 atoms): 3,488 to 4,050 s each on 4 vCPUs (AMD EPYC, Intel Xeon).", "a learned potential's quench of 6 small cells in LAMMPS (82 atoms): 240 s on 4 vCPUs (AMD EPYC).", "r²SCAN relaxation, 6 runs (79 to 82 atoms): 25 to 121 s each on 16 vCPUs (AMD EPYC, Intel Xeon).", "r²SCAN single point, 6 runs (79 to 82 atoms): 5 to 19 s each on 16 vCPUs (AMD EPYC, Intel Xeon).", "HSE06 single point, 6 runs (79 to 82 atoms): 16 to 45 s each on 16 vCPUs (AMD EPYC, Intel Xeon)."]}